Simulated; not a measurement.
{"formula": "Sr2NAt", "space_group": "R-3m", "property": "relaxed structure and formation energy", "method": {"name": "r²SCAN+rVV10", "program": "our DFT code", "known_error": "On compounds with a large volume per atom in our tests, it missed measured formation enthalpies by 0.06 eV per atom and volumes by 1.7% on average."}, "notes": ["A learned potential took the relaxation's first steps, and DFT finished it. No distortion of lower symmetry was looked for, except any that an order of spins or orbitals brings, so the crystal may be unstable against one.", "The values with spin–orbit coupling rest on a further run, with no atom moved. All the others leave it out. In our tests on six compounds, our DFT code and VASP differed by 0.01 eV per atom on average in the coupling's effect on the formation energy.", "The hull is built from a list of measured and predicted phases of these elements, in the same method. Most of those were relaxed by a learned potential and then loosely by DFT, which in a few left the potential's cell as it was.", "Nearly all the compounds of At from which the hull is built are copies of like elements' compounds, so a missing competing phase is likelier than usual.", "Spin–orbit coupling, left out unless a result names it, is strong in At. In our r²SCAN tests it raised four astatides' formation energies by 0.2 eV per At atom, lowered KAtF₄'s by as much, and narrowed the astatides' gaps by up to 0.9 eV.", "Astatine has no stable isotope, so this crystal is radioactive.", "The gap in r²SCAN+rVV10 is typically 20 to 30% too narrow, by our tests.", "With spin–orbit coupling a gap in r²SCAN+rVV10 is usually too narrow, so it needn't be nearer the real one than the gap without."], "caution": "Some of these results are doubtful; see the notes after them.", "structure": {"cell": {"a": 4.03, "c": 23.594}, "sites": [["Sr", "6c", 0, 0, 0.2781], ["N", "3a", 0, 0, 0], ["At", "3b", 0, 0, 0.5]], "relaxed_in": "r²SCAN+rVV10", "before_relaxation": {"source": "a guess, made by putting other elements into another crystal's structure, with its cell estimated from like compounds, by learned potentials and a fit to DFT's volumes", "space_group": "R-3m", "cell": {"a": 4.043, "c": 23.819}, "sites": [["Sr", "6c", 0, 0, 0.279], ["N", "3a", 0, 0, 0], ["At", "3b", 0, 0, 0.5]]}}, "values": {"formation_energy_eV_per_atom": -1.216, "energy_above_hull_meV_per_atom": 0, "band_gap_eV": 2.01, "gap_is_direct": false, "least_direct_gap_eV": 2.16, "density_g_per_cm3": 5.99, "volume_Å3_per_atom": 27.65, "magnetic_order": "none", "formation_energy_with_spin_orbit_eV_per_atom": -1.159, "band_gap_with_spin_orbit_eV": 1.62, "least_direct_gap_with_spin_orbit_eV": 1.62, "dimensions_of_bonding": 3, "is_polar": false, "nearest_neighbours_Å": {"Sr–N": 2.67, "Sr–At": 3.51}, "neighbours": {"Sr": "3 N at 2.67 Å, 3 Sr at 3.49 Å and 3 At at 3.51 Å [SrN₃At₃ octahedron, angles 70 to 98°]", "N": "6 Sr at 2.67 Å", "At": "6 Sr at 3.51 Å"}, "lowest_mixture_of_other_formulas": [{"formula": "Sr4N2At", "space_group": "R-3m", "share_of_atoms": 0.525, "formation_energy_eV_per_atom": -0.99, "structure_is_by_analogy": true}, {"formula": "Sr3NAt3", "space_group": "C2/m", "share_of_atoms": 0.35, "formation_energy_eV_per_atom": -1.431, "structure_is_by_analogy": true}, {"formula": "Sr2N2At", "space_group": "C2/c", "share_of_atoms": 0.125, "formation_energy_eV_per_atom": -1.061, "structure_is_by_analogy": true}], "energy_above_that_mixture_meV_per_atom": -63}, "notes_on_the_results": {"notes": ["Through its 3 N, Sr shares edges with 3 Sr, and corners with 9 Sr (Sr–N–Sr 98 to 180°). That count leaves out At.", "The formation energy is relative to fcc Sr (ferromagnetic in r²SCAN+rVV10, unlike the real metal; the moments lower that metal by about 8 meV per Sr atom), N₂ molecules and solid At₂ (a calculated form, as the solid has never been made).", "Another structure of this formula, one built by analogy with a form of Ca₂NI, in space group P6_3/mmc, lies 1 meV per atom below the crystal, which counts as a tie, and has nearly the same volume.", "The relaxed crystal is itself among the listed phases, one built by analogy with a form of Sr₂NI.", "No moments survive from a start with parallel spins.", "The band gap is indirect, from the zone-boundary point k = (0, 0.5, 1) to Γ. The least direct gap lies at Γ. Here k is in the reciprocal axes of the conventional cell."]}, "run_times": {"relaxation_and_ground_state": ["The learned potential PET-MAD, first guess at the structure, which DFT may not use (4 atoms): 9 s on 4 vCPUs (AMD EPYC).", "Our DFT code, r²SCAN+rVV10 single point, 3 runs (4 atoms): from 7 s (64 k-points) to 21 s (100 k-points, spin-polarised) on 4 vCPUs (AMD EPYC), summing to 36 s.", "Our DFT code, r²SCAN+rVV10 relaxation (4 atoms, 100 k-points, 10 steps): 55 s on 4 vCPUs (AMD EPYC).", "Our DFT code, r²SCAN+rVV10 single point with band energies, 2 runs (4 atoms, 100 k-points): 8 s (bands at 68 k-points) and 10 s (bands at 9 k-points) on 4 vCPUs (AMD EPYC).", "Our DFT code, r²SCAN+rVV10+SOC single point with band energies (4 atoms, 64 k-points, bands at 9 k-points): 22 s on 4 vCPUs (AMD EPYC).", "Our DFT code, r²SCAN+rVV10+SOC single point with band energies (4 atoms, 64 k-points, with a search for the band edges over many further k-points): 31 s on 16 vCPUs (Intel Xeon).", "Together these used 18 vCPU-minutes."]}}